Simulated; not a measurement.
{"material": "Pm-3m CoAl(111) on I-42d CaGeN₂(110)", "family": "metals on semiconductors and insulators", "design": {"substrate": "CaGeN2", "film": "CoAl", "fit": 1}, "method": "One abrupt interface between two stoichiometric slabs in vacuum, at 0 K, with the film strained to the substrate. Indices are on the axes of each space group's standard setting. Each crystal was relaxed beforehand in r²SCAN+rVV10 in VASP. The learned potential PET-MAD ranked its faces and endings, and with D3 chose the arrangement, and but for magnetic metals and some other magnets set the film's thinning and inner displacements and each slab's far face, which DFT holds as they are. r²SCAN+rVV10 in our DFT code (PAW, 480 eV, dipole correction) relaxed up to 6 Å on each side of the interface, and the same atoms of each slab alone, for up to three pairs of endings. The values are those of the pair with the highest work of separation less the cost of its two cuts, which is the potential's less what the bare slabs gain in DFT. Band edges are those of the unstrained bulk crystals in HSE06, plus any spin–orbit shift from r²SCAN in VASP, lined up by the atoms' potentials in each slab's middle, and followed to the interface along any field there.", "check_against_measurements": {"summary": "The barriers were compared with published measurements on 249 pairs, whatever face was measured and with a pair's two barriers related by its measured gap, and were 0.45 eV off for electrons and 0.53 for holes (root mean square), with the largest misses on wide gaps. Their differences between two substrates under one metal beat predicting none, though for electrons only narrowly without the gaps of over 5 eV, but those between two metals on one substrate didn't: they were 0.44 eV off against 0.38, though 70% of those measured at 0.2 eV or more had the right sign. The works were compared with those of 62 pairs, mostly from liquid drops on ceramics or glass and then raised by 28% (the median by which the solid metals' calculated surface energies exceed their liquids' measured surface tensions), and were 0.76 J/m² too high on average, most of all on nitrides, SiC and diamond, and their differences were worse than predicting none (1.04 against 0.54 J/m²). The dipole is unchecked. Where two metals' barriers were calculated to differ by 0.65 eV or more, the measured difference was typically a third of that, so a ranking of metals is the calculation's, and may not hold in real contacts. The 25 electron barriers that were calculated at 0.6 eV or less, with 1.5 eV or more for holes, were 0.5 eV too low on average. About a fifth of the library was added after this comparison: most of its magnets, ordered alloys and semimetals, every crystal of over 24 atoms, and those with Pr, Nd or a noble gas. Eleven electron barriers with those metals, seven of them Cr's, were then 0.77 eV off, or 0.43 without Cr on BN, which was 2.2 eV too low. Three more were stopped unfinished.", "properties": {"electron barrier": {"bar": "missed, with an error in a change of substrate of 0.63 eV, against a bar of 0.40 and 1.31 for predicting no change", "least_change_taken_as_resolved": "0.65 eV"}, "hole barrier": {"bar": "missed, with an error in a change of substrate of 0.80 eV, against a bar of 0.40 and 1.71 for predicting no change", "least_change_taken_as_resolved": "0.8 eV"}}, "failed": {"a barrier's change between two metals on one substrate": "an error of 0.44 eV, against a bar of 0.40 and 0.38 for predicting no change", "work of separation": "an error in a change of 1.04 J/m², against a bar of 0.45 and 0.54 for predicting no change"}}, "known_limit": "Against measurements of liquid metals on crystals with a gap, this method's works of separation did worse than predicting no change. They are those of ideal, clean faces, and can be many times the measured ones, above all on diamond, SiC and nitrides.", "warnings": ["Nothing tests how far the two crystals would react in time, or whether this interface could be grown. Other faces, endings or oxygen contents can give very different values."], "substrate": {"formula": "CaGeN2", "space_group": "I-42d", "lattice_lengths_A": [5.435, 5.435, 7.067], "face": "(110)", "cells_in_the_ending": 1, "outer_planes_before_relaxing": "N, CaGe at 0.3 Å, N at 0.6 Å, N at 1.9 Å", "on_the_relaxed_bare_face": "each element's outermost atom lies at a depth of 0.0 Å for N, 0.1 Å for Ca and 0.6 Å for Ge", "hse06_gap_eV": 4.01, "r2scan_rvv10_gap_without_spin_orbit_coupling_eV": 3.28, "spin_orbit_coupling_included": true, "bare_ionisation_energy_eV": 5.05, "bare_electron_affinity_eV": 1.04}, "film": {"formula": "CoAl", "space_group": "Pm-3m", "lattice_lengths_A": [2.817, 2.817, 2.817], "face": "(111)", "cells_in_the_ending": 1, "outer_planes_before_relaxing": "Co, Al at 0.8 Å, Co at 1.6 Å, Al at 2.4 Å", "on_the_relaxed_bare_face": "each element's outermost atom lies at a depth of 0.0 Å for Co and 0.6 Å for Al", "note": "The lattice lengths are the unstrained crystal's, and the bare levels the strained film's.", "bare_work_function_eV": 4.48}, "fit": "4 cells of CoAl(111) on 2 of CaGeN₂(110), with [1-21] along [001], in 54.3 Å² and 144 atoms; the film is strained by +2.4% and −3.5% in the plane and +0.5% along its normal", "values": {"electron_barrier_eV": 2.31, "hole_barrier_eV": 1.7, "work_of_separation_J_per_m2": 2.7, "shortest_distance_across_A": 1.82, "interface_dipole_eV": 1.13}, "standard_errors": {}, "definitions": {"electron_barrier_eV": "The substrate's conduction edge less the Fermi level.", "hole_barrier_eV": "The Fermi level less the substrate's valence edge.", "work_of_separation_J_per_m2": "The energy to part the interface into two relaxed slabs, with the film still strained.", "shortest_distance_across_A": "The shortest distance between an atom of the substrate and one of the film.", "interface_dipole_eV": "How far joining raises the film's levels against the substrate's, from where a common vacuum level puts them."}, "search": ["the learned potential PET-MAD, with D3's dispersion, relaxed 32 placings of 2 pairs of endings, and has a work of separation of 2.87 J/m² for this one", "CaGeN₂ ends, before relaxing and in one cell of its face, in N, CaGe at 0.3 Å, N at 0.6 Å, N at 1.9 Å", "CoAl ends, before relaxing and in one cell of its face, in Co, Al at 0.8 Å, Co at 1.6 Å, Al at 2.4 Å"], "other_endings": ["in the same DFT with CoAl ending in Al, Co at 0.8 Å, Al at 1.6 Å, Co at 2.4 Å, which ranks 0.39 J/m² behind: electron barrier 1.72 eV, hole barrier 2.29 eV, dipole +1.97 eV and work of separation 2.32 J/m², with a bare work function of 4.72 eV for CoAl and Al–N nearest across (its joined cell's furthest atom, of N, moved 0.57 Å)"], "bonding": "shortest distance across 1.82 Å (Co–N, the film's atom first); contacts within 1.17 times their covalent radii and 0.7 Å of both atoms' shortest: Co–N 9.2 per nm² at 1.82–2.18 Å, Al–N 1.8 per nm² at 1.95 Å, Co–Ge 5.5 per nm² at 2.33–2.42 Å, Co–Ca 5.5 per nm² at 2.70–3.34 Å, Al–Ge 1.8 per nm² at 2.79 Å, Al–Ca 1.8 per nm² at 3.04 Å", "structure": {"cell_A": [[4.783, 5.202, 0.0], [-5.659, 5.202, 0.0], [0.0, 0.0, 44.8]], "symbols": "N Ca Ge N N Ca Ge N N Ca Ge N N Ca Ge N N Ca Ge N N Ca Ge N N Ca Ge N N Ca Ge N N Ca Ge N N Ca Ge N N Ca Ge N N Ca Ge N N Ca Ge N N Ca Ge N N Ca Ge N N Ca Ge N N Ca Ge N N Ca Ge N N Ca Ge N N Ca Ge N Al Co Al Co Al Co Al Co Al Co Al Co Al Co Al Co Al Co Al Co Al Co Al Co Al Co Al Co Al Co Al Co Al Co Al Co Al Co Al Co Al Co Al Co Al Co Al Co Al Co Al Co Al Co Al Co Al Co Al Co Al Co Al Co", "substrate_atoms": 80, "positions_from_the_learned_potential_A": [[4.01, 5.14, 6.72], [-0.34, 2.44, 6.85], [-2.82, 5.35, 7.36], [-3.8, 6.9, 7.45], [1.84, 4.33, 8.75], [-5.53, 5.26, 8.95], [2.38, 2.59, 9.01], [-1.48, 7.37, 9.25], [1.56, 2.14, 10.61], [-2.99, 5.22, 10.93], [-0.22, 2.61, 10.88], [-1.24, 9.55, 11.19], [-1.03, 6.95, 12.5], [2.39, 2.6, 12.81], [-0.0, 0.0, 12.81], [1.35, 4.76, 13.11], [3.96, 4.76, 14.43], [-0.22, 2.6, 14.73], [-3.05, 5.2, 14.73], [-3.64, 6.95, 15.03], [1.8, 4.35, 16.35], [-0.0, 0.0, 16.65], [2.39, 2.6, 16.65], [-1.48, 7.36, 16.96], [1.57, 2.16, 18.27], [-3.05, 5.2, 18.57], [-0.22, 2.6, 18.57], [-1.25, 9.55, 18.88], [-1.12, 6.93, 20.14], [2.32, 2.6, 20.57], [4.75, 5.18, 20.5], [1.32, 4.83, 20.77], [3.88, 4.56, 22.02], [-0.33, 2.72, 22.64], [-3.09, 5.14, 22.43], [-3.87, 6.81, 22.79], [1.49, 4.39, 23.96], [-0.77, 10.07, 24.28], [2.27, 2.68, 24.26], [-1.47, 7.79, 24.31], [-1.21, 5.14, 6.72], [-0.78, 7.64, 6.85], [2.4, 5.35, 7.36], [1.42, 6.9, 7.45], [-3.39, 4.33, 8.75], [-0.31, 5.26, 8.95], [1.94, 7.8, 9.01], [-1.04, 2.17, 9.25], [1.13, 7.34, 10.61], [2.23, 5.22, 10.93], [-0.66, 7.81, 10.88], [-0.8, 4.35, 11.19], [-0.59, 1.74, 12.5], [-2.83, 2.6, 12.81], [-0.44, 5.2, 12.81], [-3.87, 4.76, 13.11], [-1.26, 4.76, 14.43], [-0.66, 7.8, 14.73], [2.17, 5.2, 14.73], [1.58, 6.95, 15.03], [-3.42, 4.35, 16.35], [-0.44, 5.2, 16.65], [-2.83, 2.6, 16.65], [-1.04, 2.16, 16.96], [1.13, 7.36, 18.27], [2.17, 5.2, 18.57], [-0.66, 7.8, 18.57], [-0.81, 4.35, 18.88], [-0.49, 1.77, 20.24], [-2.65, 2.65, 20.42], [-0.46, 5.23, 20.47], [-3.92, 4.64, 20.85], [-1.29, 4.86, 22.1], [-0.42, 7.85, 22.24], [2.17, 5.19, 22.37], [2.05, 7.01, 22.61], [-3.43, 4.13, 24.0], [-0.85, 5.41, 24.34], [1.97, 7.49, 24.4], [-1.08, 2.99, 25.04], [1.17, 5.53, 38.08], [-2.02, 2.05, 37.23], [0.54, 7.68, 36.55], [1.16, 5.51, 35.63], [-2.04, 2.03, 34.85], [0.52, 7.66, 34.03], [1.13, 5.48, 33.22], [-2.07, 2.0, 32.42], [0.51, 7.64, 31.6], [1.12, 5.46, 30.79], [-2.08, 1.99, 29.98], [0.49, 7.61, 29.18], [1.09, 5.44, 28.28], [-2.12, 1.96, 27.6], [0.45, 7.55, 26.67], [1.46, 5.5, 25.73], [-1.66, 8.13, 38.08], [-4.85, 4.66, 37.23], [3.37, 5.08, 36.55], [-1.67, 8.11, 35.63], [-4.87, 4.63, 34.85], [3.35, 5.06, 34.03], [-1.7, 8.08, 33.22], [-4.89, 4.6, 32.42], [3.33, 5.04, 31.6], [-1.72, 8.06, 30.81], [-4.91, 4.58, 29.97], [3.31, 5.02, 29.22], [-1.72, 8.04, 28.42], [-4.92, 4.55, 27.53], [3.33, 4.94, 26.84], [-1.87, 7.87, 26.07], [-2.63, 4.23, 38.08], [-1.04, 5.96, 37.23], [-3.27, 6.38, 36.55], [-2.65, 4.21, 35.63], [-1.07, 5.93, 34.85], [-3.28, 6.36, 34.03], [-2.67, 4.18, 33.22], [-1.09, 5.9, 32.42], [-3.3, 6.34, 31.6], [-2.69, 4.16, 30.8], [-1.1, 5.89, 29.97], [-3.33, 6.31, 29.18], [-2.71, 4.14, 28.35], [-1.17, 5.89, 27.54], [-3.48, 6.23, 26.62], [-2.75, 4.04, 25.96], [0.2, 1.63, 38.08], [1.79, 3.36, 37.23], [-0.44, 3.78, 36.55], [0.18, 1.61, 35.63], [1.76, 3.33, 34.85], [-0.45, 3.76, 34.03], [0.15, 1.58, 33.22], [1.74, 3.3, 32.42], [-0.47, 3.74, 31.6], [0.14, 1.56, 30.8], [1.72, 3.29, 29.97], [-0.49, 3.72, 29.17], [0.11, 1.54, 28.37], [1.72, 3.24, 27.56], [-0.44, 3.81, 26.71], [-0.16, 1.63, 26.03]], "relaxed_positions_A": [[4.01, 5.14, 6.72], [-0.34, 2.44, 6.85], [-2.82, 5.35, 7.36], [-3.8, 6.9, 7.45], [1.84, 4.33, 8.75], [-5.53, 5.26, 8.95], [2.38, 2.59, 9.01], [-1.48, 7.37, 9.25], [1.56, 2.14, 10.61], [-2.99, 5.22, 10.93], [-0.22, 2.61, 10.88], [-1.24, 9.55, 11.19], [-1.03, 6.95, 12.5], [2.39, 2.6, 12.81], [0.0, 0.0, 12.81], [1.35, 4.76, 13.11], [3.96, 4.76, 14.43], [-0.22, 2.6, 14.73], [-3.05, 5.2, 14.73], [-3.64, 6.95, 15.03], [1.8, 4.35, 16.35], [0.0, 0.0, 16.65], [2.39, 2.6, 16.65], [-1.48, 7.36, 16.96], [1.57, 2.16, 18.27], [-3.05, 5.2, 18.57], [-0.22, 2.6, 18.57], [-1.25, 9.55, 18.88], [-1.11, 6.93, 20.14], [2.32, 2.6, 20.57], [4.76, 5.18, 20.5], [1.32, 4.82, 20.77], [3.89, 4.55, 22.02], [-0.32, 2.73, 22.62], [-3.09, 5.14, 22.43], [-3.87, 6.8, 22.8], [1.51, 4.37, 23.96], [-0.76, 10.09, 24.28], [2.32, 2.68, 24.23], [-1.43, 7.81, 24.31], [-1.21, 5.14, 6.72], [-0.78, 7.64, 6.85], [2.4, 5.35, 7.36], [1.42, 6.9, 7.45], [-3.39, 4.33, 8.75], [-0.31, 5.26, 8.95], [1.94, 7.8, 9.01], [-1.04, 2.17, 9.25], [1.13, 7.34, 10.61], [2.23, 5.22, 10.93], [-0.66, 7.81, 10.88], [-0.8, 4.35, 11.19], [-0.59, 1.74, 12.5], [-2.83, 2.6, 12.81], [-0.44, 5.2, 12.81], [-3.87, 4.76, 13.11], [-1.26, 4.76, 14.43], [-0.66, 7.8, 14.73], [2.17, 5.2, 14.73], [1.58, 6.95, 15.03], [-3.42, 4.35, 16.35], [-0.44, 5.2, 16.65], [-2.83, 2.6, 16.65], [-1.04, 2.16, 16.96], [1.13, 7.36, 18.27], [2.17, 5.2, 18.57], [-0.66, 7.8, 18.57], [-0.81, 4.35, 18.88], [-0.48, 1.77, 20.24], [-2.64, 2.64, 20.41], [-0.46, 5.23, 20.48], [-3.91, 4.64, 20.84], [-1.28, 4.87, 22.1], [-0.39, 7.86, 22.24], [2.19, 5.18, 22.38], [2.08, 7.0, 22.62], [-3.41, 4.13, 24.0], [-0.83, 5.41, 24.35], [1.99, 7.51, 24.4], [-1.09, 3.03, 25.08], [1.14, 5.53, 38.13], [-2.05, 2.06, 37.28], [0.51, 7.68, 36.6], [1.13, 5.51, 35.68], [-2.08, 2.03, 34.91], [0.49, 7.66, 34.08], [1.1, 5.48, 33.28], [-2.1, 2.01, 32.47], [0.47, 7.64, 31.66], [1.08, 5.47, 30.82], [-2.11, 2.0, 30.02], [0.45, 7.61, 29.21], [1.06, 5.45, 28.3], [-2.16, 1.98, 27.62], [0.41, 7.55, 26.69], [1.48, 5.56, 25.74], [-1.69, 8.14, 38.13], [-4.88, 4.66, 37.28], [3.34, 5.08, 36.6], [-1.7, 8.12, 35.68], [-4.91, 4.63, 34.91], [3.32, 5.06, 34.08], [-1.73, 8.09, 33.28], [-4.93, 4.61, 32.47], [3.3, 5.04, 31.66], [-1.75, 8.06, 30.85], [-4.94, 4.59, 30.0], [3.28, 5.02, 29.25], [-1.75, 8.05, 28.44], [-4.95, 4.55, 27.55], [3.32, 4.92, 26.87], [-1.91, 7.87, 26.07], [-2.66, 4.23, 38.13], [-1.08, 5.96, 37.28], [-3.3, 6.38, 36.6], [-2.68, 4.21, 35.68], [-1.1, 5.93, 34.91], [-3.32, 6.36, 34.08], [-2.71, 4.18, 33.28], [-1.12, 5.91, 32.47], [-3.33, 6.34, 31.66], [-2.72, 4.17, 30.84], [-1.13, 5.89, 30.0], [-3.36, 6.32, 29.21], [-2.74, 4.15, 28.38], [-1.21, 5.88, 27.56], [-3.53, 6.26, 26.65], [-2.78, 4.05, 25.98], [0.16, 1.63, 38.13], [1.75, 3.36, 37.28], [-0.47, 3.78, 36.6], [0.15, 1.61, 35.68], [1.73, 3.33, 34.91], [-0.49, 3.76, 34.08], [0.12, 1.58, 33.28], [1.71, 3.31, 32.47], [-0.5, 3.74, 31.66], [0.11, 1.56, 30.84], [1.69, 3.29, 30.01], [-0.52, 3.73, 29.2], [0.08, 1.55, 28.39], [1.69, 3.26, 27.61], [-0.44, 3.82, 26.74], [-0.26, 1.61, 26.06]], "largest_force_eV_per_A": 0.024}, "run_times": ["structure search with the learned potential PET-MAD and D3 (144 atoms): 309 s on 16 vCPUs (AMD EPYC).", "r²SCAN+rVV10 potentials and edges of a bulk crystal in our DFT code (8 atoms): 5 s on 16 vCPUs (AMD EPYC).", "HSE06 band edges of a bulk crystal in our DFT code (8 atoms): 9 s on 16 vCPUs (Intel Xeon).", "r²SCAN+rVV10 relaxation of a slab in our DFT code, 5 runs (64 to 144 atoms): 36 to 201 s each on 16 vCPUs (AMD EPYC, Intel Xeon).", "r²SCAN+rVV10 single point of a slab in our DFT code, 5 runs (64 to 144 atoms): 70 to 499 s each on 16 vCPUs (Intel Xeon)."]}